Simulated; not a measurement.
{"formula": "Cs5AtCl4", "space_group": "I4/m", "property": "Bader charges", "method": {"name": "r²SCAN+rVV10, with Bader's analysis of the density", "program": "our DFT code", "known_error": "In our tests on over 100 crystals, our DFT code's and VASP's mean charges of an element differed by 0.01 e in the median, and by about 0.3 e at most, in perchlorates, where our DFT code's match a calculation with all the electrons."}, "notes": ["A Bader charge is not an oxidation state: in a salt it's usually smaller, and in an alloy it also counts how the atoms share the space.", "Our own script averages the atoms' charges, and gives any maximum of the density on a bond between two like atoms of a non-metal or metalloid to those atoms.", "The values leave out spin–orbit coupling.", "The remaining notes are on the crystal's structure and ground state.", "Nearly all the compounds of At from which the hull is built are copies of like elements' compounds, so a missing competing phase is likelier than usual.", "Spin–orbit coupling, left out unless a result names it, is strong in At. In our r²SCAN tests it raised four astatides' formation energies by 0.2 eV per At atom, lowered KAtF₄'s by as much, and narrowed the astatides' gaps by up to 0.9 eV.", "The gap in r²SCAN+rVV10 is typically 20 to 30% too narrow, by our tests.", "With spin–orbit coupling a gap in r²SCAN+rVV10 is usually too narrow, so it needn't be nearer the real one than the gap without."], "structure": {"cell": {"a": 11.214, "c": 7.201}, "sites": [["Cs", "2a", 0, 0, 0], ["Cs", "8h", 0.1787, 0.3899, 0], ["At", "2b", 0, 0, 0.5], ["Cl", "8h", 0.1097, 0.6988, 0]], "relaxed_in": "r²SCAN+rVV10", "starting_structure": "a guess, made by putting other elements into another crystal's structure, with its cell estimated from like compounds, by learned potentials and a fit to DFT's volumes"}, "values": {"mean_charges_e": {"Cs": 0.84, "At": -0.76, "Cl": -0.86}, "mean_basin_volumes_Å3": {"Cs": 40.9, "At": 63.4, "Cl": 41.5}}, "ground_state": {"method": "r²SCAN+rVV10", "program": "our DFT code", "energy_above_hull_meV_per_atom": 67, "magnetic_order": "none"}, "notes_on_the_results": {"notes": ["The basins leave out 4% of the cell, where the density is under 0.001 electrons per bohr³."]}, "run_times": {"this_property": ["Our DFT code, r²SCAN+rVV10 single point with Bader charges (10 atoms, 96 k-points): 44 s on 4 vCPUs (Intel Xeon)."]}}